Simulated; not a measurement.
{"property": "segregation of a dopant, solute or vacancy to a planar fault", "host": "Al3Sc", "host_structure": "L1₂", "fault": "coherent twin boundary on (1 1 1)", "guest": "Hf on a site of Al", "series": ["Guests on sites of Al at the coherent twin boundary on (1 1 1) in L1₂ Al3Sc"], "definition": "A segregation energy is that of the cell with the guest at a site, less that with it at the reference, 7.1 Å from the fault's middle. A negative one means that the fault binds the guest. The crystal is mirrored across the boundary.", "method": "r²SCAN, with plane waves and PAW, in a fixed periodic cell of 168 sites, in which the faults lie 16 Å apart and the guest 10.0 Å from its images. The learned potential PET-MAD, which knows no charge, relaxed 12 starts, with the guest or its neighbours pushed off each site. r²SCAN relaxed every atom, from each ideal site, keeping each start's symmetry. The plane waves faded out smoothly about a cutoff of 330 eV, with Gaussian smearing of 0.2 eV, and energies are taken to zero width. It was relaxed on 3×3×1 k-points, and its energy is on 7×7×2. The DFT code's search for lower electronic states ran on each final structure, on the coarser mesh, and included magnetic ones. PBEsol and RPBE repeated the main sites as single points on r²SCAN's structures, at 300 and 300 eV. The structures were scaled by 0.996 for PBEsol and 1.013 for RPBE, which brings the pure host to that functional's own volume. There is no spin–orbit coupling, and no vibration or temperature. Neighbours are listed out to 3.53 Å, or to 1.22 times the nearest one's distance if that is more.", "known_errors": "These segregation energies haven't been checked against measurements. Wider or longer cells, or denser k-meshes, moved the energies of ten substitutional solutes in nonmagnetic elemental metals by 0.005 eV (5%) on average, and at most by 0.02. Larger cells weren't tried in compounds. A search with three times the starts and no symmetry changed one of 13 cases drawn at random, none of them an interstitial, by over 0.01 eV. That was Ni in TiN, by 0.06, which can leave its site in several directions. A metal's expansion is an estimate, corrected by the finer mesh's stress and a guessed stiffness, and can differ by 0.05 Å from its relaxed structure's.", "segregation_energy_on_the_site_nearest_the_fault's_middle_eV": {"r2SCAN": 0.026, "PBEsol": 0.028, "RPBE": 0.046}, "agreement": "The methods agree on the sign. They span 0.02, or 60% of their mean size.", "lowest_site_near_the_fault": {"height_ang": -2.34, "segregation_energy_eV": {"r2SCAN": -0.106, "PBEsol": -0.092, "RPBE": -0.081}}, "sites": [{"height_ang": 0.0, "segregation_energy_eV": {"r2SCAN": 0.026, "PBEsol": 0.028, "RPBE": 0.046}, "r2SCAN": {"without_the_guest": {"neighbours_ang": "2 Al at 2.747, 4 Al at 2.855, 2 Sc at 2.891, 2 Sc at 2.914, 2 Al at 3.032", "bader_charge_e": -0.5}, "neighbours_ang": "2 Al at 2.843, 2 Al at 2.853, 4 Al at 2.903, 2 Sc at 2.932, 2 Sc at 2.984", "move_off_the_site_ang": 0.22, "bader_charge_e": 0.37, "moment_muB": 0.51, "segregation_on_the_coarser_mesh_eV": 0.018}}, {"height_ang": -2.34, "segregation_energy_eV": {"r2SCAN": -0.106, "PBEsol": -0.092, "RPBE": -0.081}, "r2SCAN": {"without_the_guest": {"neighbours_ang": "2 Al at 2.855, 2 Sc at 2.878, 2 Al at 2.885, 4 Al at 2.890, 2 Sc at 2.890", "bader_charge_e": -0.38}, "neighbours_ang": "2 Al at 2.836, 2 Al at 2.867, 2 Al at 2.893, 2 Al at 2.906, 1 Sc at 2.962, 2 Sc at 2.972, 1 Sc at 2.986", "move_off_the_site_ang": 0.05, "bader_charge_e": 0.38, "segregation_on_the_coarser_mesh_eV": -0.128}}, {"height_ang": -4.7, "segregation_energy_eV": {"r2SCAN": 0.016}, "r2SCAN": {"without_the_guest": {"neighbours_ang": "4 Al at 2.887, 4 Al at 2.890, 3 Sc at 2.891, 1 Sc at 2.898", "bader_charge_e": -0.42}, "neighbours_ang": "6 Al at 2.877, 2 Al at 2.885, 2 Sc at 2.974, 1 Sc at 2.984, 1 Sc at 2.993", "move_off_the_site_ang": 0.0, "bader_charge_e": 0.38, "segregation_on_the_coarser_mesh_eV": -0.008}}, {"height_ang": -7.06, "role": "the reference", "stands_at_eV": 0.0, "r2SCAN": {"without_the_guest": {"neighbours_ang": "3 Sc at 2.889, 8 Al at 2.890, 1 Sc at 2.896", "bader_charge_e": -0.42}, "neighbours_ang": "4 Al at 2.877, 4 Al at 2.884, 2 Sc at 2.973, 1 Sc at 2.980, 1 Sc at 2.989", "move_off_the_site_ang": 0.0, "bader_charge_e": 0.38}}], "change_in_the_fault's_energy_for_each_percent_of_those_sites_mJ_per_m2": {"about": "It's an estimate for dilute guests spread at random, with no segregation. One part sums the energies on the 3 atomic planes of Al nearest the fault, and is uncertain by about 0.8, from the reference alone. The other is from the fault's own stress, as each per cent changes the lattice by +0.174%, taken as alike along all axes.", "r2SCAN": -6.3, "its_parts": {"from_the_sites": -3.1, "from_the_lattice": -3.2}}, "relaxation_volume_at_the_reference_from_the_cell's_pressure_r2SCAN_ang3": 11.9, "clean_fault_r2SCAN": {"energy_mJ_per_m2": 72.7, "expansion_along_the_normal_ang": -0.05, "volume_for_each_site_ang3": 17.02}, "perfect_crystal_r2SCAN": {"space_group": "Pm-3m (221)", "unstrained_cell_to_which_the_indices_refer": {"a_ang": 4.087, "b_ang": 4.087, "c_ang": 4.087, "alpha": 90.0, "beta": 90.0, "gamma": 90.0}, "bulk_modulus_at_fixed_shape_and_sites_GPa": 94}, "structures_r2SCAN": {"about": "The atoms are those nearest the guest, in Å from it, with z along the fault's normal.", "cell_ang": [[8.669, -5.005, 0.0], [0.0, 10.01, 0.0], [0.0, 0.0, 32.951]], "at_a_height_of_0.0_ang": ["Hf 0.000 0.000 0.000", "Al 1.354 -2.500 0.000", "Al 2.842 0.077 0.000", "Al -1.503 2.425 0.000", "Al -2.852 0.089 0.000", "Al -1.542 -0.765 -2.338", "Al -1.542 -0.765 2.338", "Al -0.109 1.718 -2.338", "Al -0.109 1.718 2.338", "Sc 1.384 -0.799 -2.458", "Sc 1.384 -0.799 2.458", "Sc -1.611 -2.511 0.000", "Sc 1.369 2.651 0.000", "Al -0.112 -3.259 -2.355", "Al -0.112 -3.259 2.355", "Al 2.767 1.726 -2.355", "Al 2.767 1.726 2.355", "Al -2.978 1.719 -2.352", "Al -2.978 1.719 2.352", "Al -0.027 -4.891 0.000", "Al 4.223 2.469 0.000", "Al 2.801 -3.284 -2.358", "Al 4.245 -0.784 -2.358", "Al 4.245 -0.784 2.358", "Al 2.801 -3.284 2.358", "Sc 4.266 -2.463 0.000", "Al -0.130 -1.605 -4.735", "Al -0.130 -1.605 4.735", "Al 1.325 0.915 -4.735", "Al 1.325 0.915 4.735"], "at_the_reference": ["Hf 0.000 0.000 0.000", "Al -1.432 -2.495 0.001", "Al -2.876 0.008 0.001", "Al 2.877 -0.008 0.003", "Al 1.432 2.496 0.003", "Al 1.438 -0.833 -2.356", "Al -0.002 1.662 -2.356", "Al -0.001 -1.662 2.359", "Al -1.440 0.830 2.359", "Sc 1.486 -2.575 -0.001", "Sc -1.487 2.574 -0.001", "Sc -1.489 -0.860 -2.434", "Sc 1.489 0.860 2.445", "Al 2.868 1.656 -2.352", "Al -2.870 -1.657 2.357", "Al 0.004 -3.323 -2.368", "Al -2.876 1.665 -2.368", "Al 2.873 -1.668 2.371", "Al -0.008 3.322 2.371", "Sc -4.334 -2.502 0.000", "Al 4.334 -2.505 0.002", "Al -0.003 5.006 0.002", "Al 1.435 -4.173 2.383", "Al -2.897 3.330 2.383", "Al 2.898 -3.332 -2.380", "Al -1.437 4.176 -2.380", "Al 1.430 -0.844 4.739", "Al -0.016 1.661 4.739", "Al 0.015 -1.663 -4.744", "Al -1.433 0.844 -4.744"]}, "run_times": ["r²SCAN relaxation of the perfect crystal, in the DFT code (4 atoms): 14 s on 8 vCPUs (AMD EPYC).", "a search of a boundary's structures on the learned potential PET-MAD (56 atoms): 54 s on 16 vCPUs (AMD EPYC).", "r²SCAN relaxation of a fault, with single points of it and of the perfect crystal, in the DFT code (56 atoms): 358 s on 16 vCPUs (AMD EPYC).", "a search of a guest's sites and forms on the learned potential PET-MAD (168 atoms): 47 s on 16 vCPUs (Intel Xeon).", "r²SCAN runs of the wide cell without a guest, in the DFT code, 2 runs (168 atoms): 74 to 114 s each on 16 vCPUs (AMD EPYC, AMD EPYC 9755).", "r²SCAN relaxation and single point of a guest at one site, in the DFT code, 4 runs (168 atoms): 614 to 2,068 s each on 32 vCPUs (AMD EPYC 9755).", "PBEsol search for the perfect crystal's volume, in the DFT code (4 atoms): 5 s on 8 vCPUs (AMD EPYC).", "PBEsol single points on r²SCAN's structures, in the DFT code, 3 runs (168 atoms): 268 to 646 s each on 16 vCPUs (AMD EPYC, Intel Xeon).", "RPBE search for the perfect crystal's volume, in the DFT code (4 atoms): 6 s on 8 vCPUs (AMD EPYC).", "RPBE single points on r²SCAN's structures, in the DFT code, 3 runs (168 atoms): 247 to 524 s each on 16 vCPUs (AMD EPYC, Intel Xeon, Intel Xeon 6975P-C)."]}